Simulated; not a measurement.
{"material": "F-43m CdS(110) on Cc Cu₂SiS₃(010)", "family": "junctions of semiconductors and insulators", "design": {"substrate": "Cu2SiS3", "film": "CdS F-43m", "fit": 1}, "method": "One abrupt interface between two stoichiometric slabs in vacuum, at 0 K, with the film strained to the substrate. Indices are on the axes of each space group's standard setting. Each crystal was relaxed beforehand in r²SCAN+rVV10 in VASP. The learned potential PET-MAD ranked its faces and endings, and with D3 chose the arrangement, and but for magnetic metals and some other magnets set the film's thinning and inner displacements and each slab's far face, which DFT holds as they are. r²SCAN+rVV10 in our DFT code (PAW, 480 eV, dipole correction) relaxed up to 6 Å on each side of the interface, and the same atoms of each slab alone, for up to three pairs of endings. The values are those of the pair with the highest work of separation less the cost of its two cuts, which is the potential's less what the bare slabs gain in DFT. Band edges are those of the unstrained bulk crystals in HSE06, plus any spin–orbit shift from r²SCAN in VASP, lined up by the atoms' potentials in each slab's middle, and followed to the interface along any field there.", "check_against_measurements": {"summary": "The valence offsets were compared with published measurements on 103 pairs, whatever face was measured, and the conduction offsets on 40, many of them derived from measured gaps. They were 0.91 and 0.93 eV off (root mean square). Half of the valence offsets were within 0.38 eV, but 19 missed by over 1 eV, and the worst by 3.9 eV. Sorted afterwards, those with a face that is said to be made neutral by a partly filled plane, or with a warning of a field, did no better than predicting no change, and those with a gap of over 6 eV were about 1.2 eV off. The work and the dipole are unchecked. About a fifth of the library was added after this comparison: most of its magnets, ordered alloys and semimetals, every crystal of over 24 atoms, and those with Pr, Nd or a noble gas.", "properties": {"valence offset": {"bar": "missed, with a mean error in a change of 0.92 eV, against a bar of 0.35 and 1.76 for predicting no change", "least_change_taken_as_resolved": "0.95 eV"}, "conduction offset": {"bar": "missed, with a mean error in a change of 0.70 eV, against a bar of 0.35 and 1.42 for predicting no change", "least_change_taken_as_resolved": "0.95 eV"}}}, "known_limit": "Our DFT code often warns that a k-mesh, which is shifted off Γ, lacks the crystal's symmetry. For 107 bulk crystals with that warning, the HSE06 gaps were within 0.1 eV of VASP's. Its effect on the slabs is untested.", "warnings": ["Nothing tests how far the two crystals would react in time, or whether this interface could be grown. Other faces, endings or oxygen contents can give very different values."], "substrate": {"formula": "Cu2SiS3", "space_group": "Cc", "lattice_lengths_A": [6.284, 11.067, 6.266], "face": "(010)", "cells_in_the_ending": 1, "outer_planes_before_relaxing": "CuSiS₂, Cu₂S₂ at 1.9 Å", "on_the_relaxed_bare_face": "each element's outermost atom lies at a depth of 0.0 Å for S, 0.9 Å for Cu and 0.9 Å for Si", "hse06_gap_eV": 2.51, "r2scan_rvv10_gap_without_spin_orbit_coupling_eV": 1.66, "spin_orbit_coupling_included": true, "bare_ionisation_energy_eV": 6.07, "bare_electron_affinity_eV": 3.56}, "film": {"formula": "CdS", "space_group": "F-43m", "lattice_lengths_A": [5.862, 5.862, 5.862], "face": "(110)", "cells_in_the_ending": 1, "outer_planes_before_relaxing": "CdS, CdS at 2.1 Å", "on_the_relaxed_bare_face": "each element's outermost atom lies at a depth of 0.0 Å for S and 0.6 Å for Cd", "note": "The lattice lengths are the unstrained crystal's, and the bare levels the strained film's.", "hse06_gap_eV": 2.11, "r2scan_rvv10_gap_without_spin_orbit_coupling_eV": 1.5, "spin_orbit_coupling_included": true, "bare_ionisation_energy_eV": 6.69, "bare_electron_affinity_eV": 4.58}, "fit": "3 cells of CdS(110) on 2 of Cu₂SiS₃(010), with [1-1-2] along [101], in 74.8 Å² and 162 atoms; the film is strained by +2.4% and +0.2% in the plane and −1.4% along its normal", "values": {"valence_offset_eV": -1.11, "conduction_offset_eV": -1.5, "work_of_separation_J_per_m2": 0.49, "shortest_distance_across_A": 2.22, "interface_dipole_eV": -0.48, "alignment": "staggered (type II), with the lower conduction edge in CdS and the higher valence edge in Cu₂SiS₃"}, "standard_errors": {}, "definitions": {"valence_offset_eV": "The film's valence edge less the substrate's.", "conduction_offset_eV": "The film's conduction edge less the substrate's.", "work_of_separation_J_per_m2": "The energy to part the interface into two relaxed slabs, with the film still strained.", "shortest_distance_across_A": "The shortest distance between an atom of the substrate and one of the film.", "interface_dipole_eV": "How far joining raises the film's levels against the substrate's, from where a common vacuum level puts them."}, "search": ["the learned potential PET-MAD, with D3's dispersion, relaxed 32 placings, and has a work of separation of 0.52 J/m² for this one", "Cu₂SiS₃ ends, before relaxing and in one cell of its face, in CuSiS₂, Cu₂S₂ at 1.9 Å", "CdS ends, before relaxing and in one cell of its face, in CdS, CdS at 2.1 Å"], "other_endings": [], "bonding": "shortest distance across 2.22 Å (S–Si, the film's atom first); contacts within 1.17 times their covalent radii and 0.7 Å of both atoms' shortest: S–Si 2.7 per nm² at 2.22–2.25 Å, Cd–S 4.0 per nm² at 2.51–2.87 Å, Cd–Cu 2.7 per nm² at 2.68–3.11 Å", "structure": {"cell_A": [[4.291, 5.966, 0.0], [-8.242, 5.966, 0.0], [0.0, 0.0, 57.6]], "symbols": "S S Si Cu S Cu Cu S Cu Si S S S S Si Cu S Cu Cu S Cu Si S S S S Si Cu S Cu Cu S Cu Si S S S S Si Cu S Cu Cu S Cu Si S S S S Si Cu S Cu Cu S Cu Si S S S S Si Cu S Cu Cu S Cu Si S S S S Si Cu S Cu Cu S Cu Si S S S S Si Cu S Cu Cu S Cu Si S S Cd S Cd S Cd S Cd S Cd S Cd S Cd S Cd S Cd S Cd S Cd S Cd S Cd S Cd S Cd S Cd S Cd S Cd S Cd S Cd S Cd S Cd S Cd S Cd S Cd S Cd S Cd S Cd S Cd S Cd S Cd S Cd S Cd S", "substrate_atoms": 96, "positions_from_the_learned_potential_A": [[0.13, 2.33, 7.18], [2.09, 5.19, 7.31], [1.75, 3.28, 8.03], [-0.4, 0.33, 8.06], [-5.05, 8.29, 9.2], [-2.76, 8.93, 9.16], [-5.05, 5.96, 9.29], [-0.97, 5.27, 9.46], [-6.08, 8.96, 11.1], [-8.15, 6.1, 11.15], [0.01, 2.23, 11.19], [2.29, 5.31, 11.26], [-0.84, 5.3, 12.95], [-5.11, 8.2, 13.04], [-5.02, 6.11, 13.05], [-0.99, 2.99, 13.08], [2.13, 5.27, 14.75], [-1.99, 5.98, 14.82], [2.13, 3.0, 14.93], [-0.01, 2.29, 15.0], [-5.11, 5.97, 16.67], [-0.9, 3.12, 16.71], [-0.99, 5.22, 16.71], [-4.96, 8.28, 16.8], [0.14, 2.32, 18.48], [2.14, 5.22, 18.58], [2.23, 3.12, 18.58], [0.0, 0.01, 18.61], [-5.12, 8.26, 20.29], [-2.98, 8.96, 20.35], [-5.12, 5.98, 20.47], [-1.0, 5.27, 20.53], [2.15, 2.99, 22.21], [0.09, 0.14, 22.24], [-0.0, 2.23, 22.24], [2.29, 5.3, 22.34], [-0.8, 5.24, 23.95], [-5.13, 8.2, 24.12], [-5.05, 6.1, 24.1], [-0.89, 2.88, 24.3], [2.18, 5.29, 25.82], [-2.1, 6.09, 25.57], [2.14, 2.98, 26.05], [-0.01, 2.38, 26.35], [-5.56, 6.0, 27.26], [-1.04, 3.43, 27.93], [-1.1, 5.51, 27.5], [-4.99, 8.09, 27.87], [-1.85, 8.29, 7.18], [-4.17, 5.19, 7.31], [-4.51, 3.28, 8.03], [-2.37, 6.3, 8.06], [-3.07, 2.32, 9.2], [-0.79, 2.97, 9.16], [1.22, 5.96, 9.29], [-7.24, 5.27, 9.46], [-4.1, 2.99, 11.1], [-1.88, 6.1, 11.15], [-1.97, 8.19, 11.19], [-3.97, 5.31, 11.26], [-7.11, 5.3, 12.95], [1.16, 8.2, 13.04], [1.24, 6.11, 13.05], [-2.96, 8.96, 13.08], [-4.14, 5.27, 14.75], [-0.01, 0.01, 14.82], [-4.13, 3.0, 14.93], [-1.99, 8.26, 15.0], [1.16, 5.97, 16.67], [-2.88, 9.09, 16.71], [-2.97, 11.18, 16.71], [-2.99, 2.32, 16.8], [-1.83, 8.28, 18.48], [-4.12, 5.22, 18.58], [-4.04, 3.12, 18.58], [-1.97, 5.97, 18.61], [-3.15, 2.29, 20.29], [-1.0, 3.0, 20.35], [1.14, 5.98, 20.47], [-7.27, 5.27, 20.53], [-4.12, 2.99, 22.21], [-1.89, 6.11, 22.24], [-1.98, 8.2, 22.24], [-3.98, 5.3, 22.34], [-7.15, 5.33, 24.04], [1.2, 8.19, 24.11], [1.26, 6.1, 24.12], [-3.0, 8.99, 24.13], [-4.14, 5.2, 25.74], [0.04, 0.11, 25.99], [0.28, 8.87, 26.1], [-1.93, 8.28, 25.99], [0.92, 6.58, 27.17], [-2.97, 8.82, 27.75], [-3.12, 10.91, 27.79], [-3.01, 2.61, 28.14], [1.15, 2.25, 49.79], [-7.51, 5.87, 50.42], [3.67, 5.39, 48.36], [1.64, 6.92, 48.21], [1.52, 2.4, 46.16], [-7.44, 5.92, 46.25], [3.71, 5.41, 44.18], [1.67, 6.94, 44.18], [1.56, 2.43, 42.14], [-7.4, 5.94, 42.14], [3.71, 5.41, 40.09], [1.67, 6.94, 40.09], [1.56, 2.43, 38.05], [-7.4, 5.94, 38.05], [3.71, 5.41, 36.01], [1.67, 6.94, 36.0], [1.54, 2.47, 33.98], [-7.31, 6.0, 34.12], [3.58, 5.72, 32.22], [1.36, 6.94, 31.83], [-6.17, 8.58, 30.07], [-7.53, 6.56, 30.43], [-5.78, 4.24, 49.79], [-1.9, 7.86, 50.42], [-3.25, 7.38, 48.36], [-5.28, 8.9, 48.21], [-5.4, 4.39, 46.16], [-1.83, 7.91, 46.25], [-3.22, 7.4, 44.18], [-5.26, 8.93, 44.18], [-5.36, 4.42, 42.14], [-1.79, 7.93, 42.14], [-3.22, 7.4, 40.09], [-5.26, 8.93, 40.09], [-5.36, 4.42, 38.05], [-1.79, 7.93, 38.05], [-3.22, 7.4, 36.01], [-5.26, 8.93, 36.0], [-5.29, 4.47, 33.92], [-1.78, 7.99, 33.94], [-3.23, 7.47, 31.94], [-5.06, 9.19, 32.17], [-5.86, 4.8, 30.24], [-1.99, 8.28, 29.69], [-0.17, 6.23, 49.79], [-0.59, 3.89, 50.42], [-1.93, 3.4, 48.36], [-3.96, 4.93, 48.21], [0.21, 6.38, 46.16], [-0.51, 3.93, 46.25], [-1.9, 3.42, 44.18], [-3.94, 4.95, 44.18], [0.25, 6.41, 42.14], [-0.48, 3.95, 42.14], [-1.9, 3.42, 40.09], [-3.94, 4.95, 40.09], [0.25, 6.41, 38.05], [-0.48, 3.95, 38.05], [-1.9, 3.42, 36.01], [-3.94, 4.95, 36.0], [0.16, 6.37, 34.04], [-0.56, 3.92, 33.87], [-1.96, 3.31, 31.81], [-3.88, 5.02, 31.8], [-0.0, 6.48, 29.75], [-0.22, 3.79, 29.94]], "relaxed_positions_A": [[0.13, 2.33, 7.18], [2.09, 5.19, 7.31], [1.75, 3.28, 8.03], [-0.4, 0.33, 8.06], [-5.05, 8.29, 9.2], [-2.76, 8.93, 9.16], [-5.05, 5.96, 9.29], [-0.97, 5.27, 9.46], [-6.08, 8.96, 11.1], [-8.15, 6.1, 11.15], [0.01, 2.23, 11.19], [2.29, 5.31, 11.26], [-0.84, 5.3, 12.95], [-5.11, 8.2, 13.04], [-5.02, 6.11, 13.05], [-0.99, 2.99, 13.08], [2.13, 5.27, 14.75], [-1.99, 5.98, 14.82], [2.13, 3.0, 14.93], [-0.01, 2.29, 15.0], [-5.11, 5.97, 16.67], [-0.9, 3.12, 16.71], [-0.99, 5.22, 16.71], [-4.96, 8.28, 16.8], [0.14, 2.32, 18.48], [2.14, 5.22, 18.58], [2.23, 3.12, 18.58], [0.0, 0.01, 18.61], [-5.12, 8.26, 20.29], [-2.98, 8.96, 20.35], [-5.12, 5.98, 20.47], [-1.0, 5.27, 20.53], [2.15, 2.99, 22.21], [0.09, 0.14, 22.24], [-0.0, 2.23, 22.24], [2.29, 5.3, 22.34], [-0.81, 5.25, 23.96], [-5.14, 8.21, 24.13], [-5.05, 6.11, 24.09], [-0.91, 2.92, 24.28], [2.15, 5.3, 25.84], [-2.11, 6.08, 25.6], [2.11, 3.01, 26.04], [-0.03, 2.37, 26.35], [-5.57, 6.0, 27.29], [-1.05, 3.42, 27.92], [-1.14, 5.5, 27.52], [-5.01, 8.1, 27.86], [-1.85, 8.29, 7.18], [-4.17, 5.19, 7.31], [-4.51, 3.28, 8.03], [-2.37, 6.3, 8.06], [-3.07, 2.32, 9.2], [-0.79, 2.97, 9.16], [1.22, 5.96, 9.29], [-7.24, 5.27, 9.46], [-4.1, 2.99, 11.1], [-1.88, 6.1, 11.15], [-1.97, 8.19, 11.19], [-3.97, 5.31, 11.26], [-7.11, 5.3, 12.95], [1.16, 8.2, 13.04], [1.24, 6.11, 13.05], [-2.96, 8.96, 13.08], [-4.14, 5.27, 14.75], [-0.01, 0.01, 14.82], [-4.13, 3.0, 14.93], [-1.99, 8.26, 15.0], [1.16, 5.97, 16.67], [-2.88, 9.09, 16.71], [-2.97, 11.18, 16.71], [-2.99, 2.32, 16.8], [-1.83, 8.28, 18.48], [-4.12, 5.22, 18.58], [-4.04, 3.12, 18.58], [-1.97, 5.97, 18.61], [-3.15, 2.29, 20.29], [-1.0, 3.0, 20.35], [1.14, 5.98, 20.47], [-7.27, 5.27, 20.53], [-4.12, 2.99, 22.21], [-1.89, 6.11, 22.24], [-1.98, 8.2, 22.24], [-3.98, 5.3, 22.34], [-7.15, 5.33, 24.04], [1.19, 8.2, 24.12], [1.26, 6.11, 24.11], [-3.01, 9.0, 24.11], [-4.16, 5.2, 25.76], [0.03, 0.08, 25.99], [0.23, 8.87, 26.09], [-1.96, 8.3, 26.0], [0.88, 6.59, 27.19], [-2.99, 8.83, 27.75], [-3.15, 10.94, 27.85], [-3.05, 2.63, 28.14], [1.12, 2.25, 49.8], [-7.54, 5.87, 50.43], [3.65, 5.39, 48.38], [1.62, 6.92, 48.23], [1.5, 2.4, 46.18], [-7.47, 5.92, 46.27], [3.68, 5.41, 44.2], [1.64, 6.94, 44.2], [1.54, 2.43, 42.15], [-7.43, 5.94, 42.15], [3.68, 5.41, 40.11], [1.64, 6.94, 40.11], [1.54, 2.43, 38.06], [-7.43, 5.94, 38.06], [3.68, 5.41, 36.02], [1.64, 6.94, 36.02], [1.54, 2.46, 33.95], [-7.32, 6.0, 34.16], [3.6, 5.72, 32.21], [1.38, 6.94, 31.85], [-6.15, 8.64, 30.03], [-7.31, 6.54, 30.61], [-5.8, 4.24, 49.8], [-1.93, 7.86, 50.43], [-3.28, 7.38, 48.38], [-5.31, 8.9, 48.23], [-5.43, 4.39, 46.18], [-1.86, 7.91, 46.27], [-3.24, 7.4, 44.2], [-5.28, 8.92, 44.2], [-5.39, 4.42, 42.15], [-1.82, 7.93, 42.15], [-3.24, 7.4, 40.11], [-5.28, 8.92, 40.11], [-5.39, 4.42, 38.06], [-1.82, 7.93, 38.06], [-3.24, 7.4, 36.02], [-5.28, 8.92, 36.02], [-5.31, 4.47, 33.9], [-1.8, 7.99, 33.96], [-3.23, 7.48, 31.92], [-5.06, 9.21, 32.18], [-5.73, 4.75, 30.14], [-1.99, 8.26, 29.68], [-0.2, 6.23, 49.8], [-0.61, 3.88, 50.43], [-1.96, 3.4, 48.38], [-3.99, 4.93, 48.23], [0.18, 6.38, 46.18], [-0.54, 3.93, 46.27], [-1.93, 3.42, 44.2], [-3.97, 4.95, 44.2], [0.22, 6.41, 42.15], [-0.51, 3.95, 42.15], [-1.93, 3.42, 40.11], [-3.97, 4.95, 40.11], [0.22, 6.41, 38.06], [-0.51, 3.95, 38.06], [-1.93, 3.42, 36.02], [-3.97, 4.95, 36.02], [0.15, 6.37, 34.03], [-0.56, 3.92, 33.91], [-1.94, 3.31, 31.83], [-3.84, 5.02, 31.83], [0.03, 6.47, 29.74], [-0.22, 3.76, 29.94]], "largest_force_eV_per_A": 0.03}, "run_times": ["structure search with the learned potential PET-MAD and D3 (162 atoms): 393 s on 16 vCPUs (AMD EPYC).", "r²SCAN+rVV10 potentials and edges of a bulk crystal in our DFT code, 2 runs (2 to 12 atoms): 11 to 13 s each on 16 vCPUs (AMD EPYC, Intel Xeon).", "HSE06 band edges of a bulk crystal in our DFT code, 2 runs (2 to 12 atoms): 7 to 19 s each on 16 vCPUs (AMD EPYC, Intel Xeon).", "r²SCAN+rVV10 relaxation of a slab in our DFT code, 3 runs (66 to 162 atoms): 29 to 316 s each on 16 vCPUs (AMD EPYC).", "r²SCAN+rVV10 single point of a slab in our DFT code, 3 runs (66 to 162 atoms): 67 to 194 s each on 16 vCPUs (AMD EPYC)."]}